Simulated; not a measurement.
{"formula": "Ta2S3", "space_group": "P6_322", "property": "phonon spectrum", "method": {"name": "harmonic phonons by finite displacements in r²SCAN", "program": "The DFT code for the forces and phonopy 4.13 for the interpolation, with our own scripts for the force constants and sums", "known_error": "In our tests of r²SCAN on magnetic insulators, mostly with a U, the highest optical frequency at Γ, without any longitudinal shift, was typically 1% from the measured one and at worst 35% (17 crystals), and the entropy, which lacks the spins' part, up to 22% too low (4)."}, "notes": ["The force constants are from frozen waves at 4 distinct wavevectors, on a superlattice that is at least 11 Å across.", "The sums over the modes are given whether or not the crystal survives to each temperature, and leave out anharmonicity, thermal expansion and the spins' part.", "An instability between the calculated wavevectors could be missed, as could a weak one to a uniform strain.", "The Debye temperature is that of a Debye spectrum with the same mean frequency, and can lie far from the usual one, which rests on the sound waves.", "The dispersion's lines are in the reciprocal axes of the conventional cell, and run from Γ up to the wave that doubles the primitive cell. A point with * is interpolated, which is least sure for the lowest branches, and can make a real mode imaginary. Without the LO–TO splitting, its longitudinal modes may be too low at ζ = 0, and any interpolated point is less sure.", "The values leave out spin–orbit coupling.", "The remaining notes are on the crystal's structure and ground state.", "The magnetic orders were compared without spin–orbit coupling, which is strong on Ta, and can change which is lowest.", "r²SCAN can choose the wrong magnetic order, or give one to a crystal that really has none."], "caution": "Some of these results are doubtful; see the notes after them.", "structure": {"cell": {"a": 5.763, "c": 12.631}, "sites": [["Ta", "2a", 0, 0, 0], ["Ta", "2c", "1/3", "2/3", 0.25], ["Ta", "4f", "1/3", "2/3", 0.5024], ["S", "12i", -0.0014, 0.3316, 0.8754]], "relaxed_in": "r²SCAN", "starting_structure": "a guess, made by putting other elements into another crystal's structure, and relaxing or resizing it with learned potentials"}, "values": {"has_imaginary_modes": false, "highest_frequency_cm-1": 420, "optical_frequencies_at_gamma_cm-1": [62, 62, 93, 108, 108, 125, 125, 139, 139, 142, 142, 148, 151, 151, 151, 152, 152, 156, 156, 158, 163, 274, 274, 275, 275, 298, 298, 299, 299, 323, 324, 326, 326, 328, 328, 329, 330, 332, 333, 334, 334, 334, 334, 339, 343, 364, 364, 369, 369, 390, 391, 391, 394, 394, 399, 412, 420], "frequencies_at_zone_boundary_cm-1": {"A": [40, 40, 40, 40, 61, 61, 116, 116, 120, 120, 138, 138, 142, 142, 151, 151, 152, 152, 152, 152, 158, 158, 162, 162, 274, 274, 276, 276, 297, 297, 300, 300, 325, 325, 327, 327, 327, 327, 329, 329, 331, 331, 336, 336, 336, 336, 340, 340, 361, 361, 373, 373, 387, 387, 395, 395, 396, 396, 416, 416], "M": [78, 88, 95, 95, 100, 106, 113, 115, 119, 120, 121, 128, 133, 134, 136, 139, 140, 150, 152, 152, 152, 157, 158, 161, 290, 291, 301, 301, 303, 303, 305, 305, 307, 314, 315, 316, 318, 318, 320, 321, 323, 324, 325, 330, 336, 341, 343, 345, 361, 371, 373, 375, 377, 383, 392, 397, 398, 400, 406, 417], "L": [81, 81, 93, 93, 109, 109, 115, 115, 118, 118, 128, 128, 129, 129, 134, 134, 147, 147, 151, 151, 154, 154, 162, 162, 290, 290, 301, 301, 303, 303, 305, 305, 311, 311, 317, 317, 318, 318, 320, 320, 323, 323, 327, 327, 339, 339, 344, 344, 366, 366, 371, 371, 383, 383, 394, 394, 397, 397, 414, 414]}, "dispersion_cm-1": {"(ζ, 0, 0)": {"ζ = 0": [0, 0, 0, 62, 62, 93, 108, 108, 125, 125, 139, 139, 142, 142, 148, 151, 151, 151, 152, 152, 156, 156, 158, 163, 274, 274, 275, 275, 298, 298, 299, 299, 323, 324, 326, 326, 328, 328, 329, 330, 332, 333, 334, 334, 334, 334, 339, 343, 364, 364, 369, 369, 390, 391, 391, 394, 394, 399, 412, 420], "ζ = 1/4*": [53, 54, 72, 77, 84, 91, 107, 120, 123, 124, 132, 135, 136, 138, 141, 147, 147, 149, 150, 153, 155, 155, 159, 159, 281, 281, 287, 291, 300, 301, 303, 304, 313, 315, 315, 318, 319, 323, 325, 327, 330, 331, 335, 335, 337, 339, 341, 342, 362, 366, 372, 372, 384, 390, 391, 396, 397, 398, 407, 419], "ζ = 1/2": [78, 88, 95, 95, 100, 106, 113, 115, 119, 120, 121, 128, 133, 134, 136, 139, 140, 150, 152, 152, 152, 157, 158, 161, 290, 291, 301, 301, 303, 303, 305, 305, 307, 314, 315, 316, 318, 318, 320, 321, 323, 324, 325, 330, 336, 341, 343, 345, 361, 371, 373, 375, 377, 383, 392, 397, 398, 400, 406, 417]}, "(ζ, ζ, 0)": {"ζ = 0": [0, 0, 0, 62, 62, 93, 108, 108, 125, 125, 139, 139, 142, 142, 148, 151, 151, 151, 152, 152, 156, 156, 158, 163, 274, 274, 275, 275, 298, 298, 299, 299, 323, 324, 326, 326, 328, 328, 329, 330, 332, 333, 334, 334, 334, 334, 339, 343, 364, 364, 369, 369, 390, 391, 391, 394, 394, 399, 412, 420], "ζ = 1/3*": [81, 93, 93, 109, 109, 110, 112, 115, 115, 115, 118, 118, 138, 140, 140, 141, 141, 141, 142, 151, 151, 159, 160, 160, 295, 295, 297, 297, 299, 302, 304, 310, 311, 311, 316, 316, 320, 320, 322, 322, 323, 327, 327, 327, 334, 334, 341, 345, 364, 374, 374, 375, 375, 375, 392, 398, 398, 399, 412, 412], "ζ = 1/2": [78, 88, 95, 95, 100, 106, 113, 115, 119, 120, 121, 128, 133, 134, 136, 139, 140, 150, 152, 152, 152, 157, 158, 161, 290, 291, 301, 301, 303, 303, 305, 305, 307, 314, 315, 316, 318, 318, 320, 321, 323, 324, 325, 330, 336, 341, 343, 345, 361, 371, 373, 375, 377, 383, 392, 397, 398, 400, 406, 417]}, "(0, 0, ζ)": {"ζ = 0": [0, 0, 0, 62, 62, 93, 108, 108, 125, 125, 139, 139, 142, 142, 148, 151, 151, 151, 152, 152, 156, 156, 158, 163, 274, 274, 275, 275, 298, 298, 299, 299, 323, 324, 326, 326, 328, 328, 329, 330, 332, 333, 334, 334, 334, 334, 339, 343, 364, 364, 369, 369, 390, 391, 391, 394, 394, 399, 412, 420], "ζ = 1/4*": [20, 21, 33, 55, 55, 83, 110, 113, 121, 125, 138, 139, 140, 143, 149, 151, 151, 152, 153, 154, 155, 159, 160, 162, 274, 275, 275, 276, 297, 298, 299, 300, 324, 324, 326, 327, 328, 328, 328, 329, 331, 332, 333, 336, 336, 336, 338, 342, 361, 364, 369, 373, 387, 390, 392, 394, 396, 398, 413, 419], "ζ = 1/2": [40, 40, 40, 40, 61, 61, 116, 116, 120, 120, 138, 138, 142, 142, 151, 151, 152, 152, 152, 152, 158, 158, 162, 162, 274, 274, 276, 276, 297, 297, 300, 300, 325, 325, 327, 327, 327, 327, 329, 329, 331, 331, 336, 336, 336, 336, 340, 340, 361, 361, 373, 373, 387, 387, 395, 395, 396, 396, 416, 416]}}, "density_of_states": {"bin_width_cm-1": 25, "percent_of_modes": [0, 1, 3, 4, 10, 13, 10, 0, 0, 0, 0, 7, 19, 14, 7, 10, 3]}, "mean_frequency_cm-1": 254, "mean_frequency_by_element_cm-1": {"Ta": 151, "S": 323}, "debye_temperature_of_the_mean_frequency_K": 488, "widest_gap_cm-1": 111, "branch_groups": [{"branches": 24, "range_cm-1": [0, 163], "kinetic_energy_percent": {"Ta": 88, "S": 12}}, {"branches": 24, "range_cm-1": [274, 345], "kinetic_energy_percent": {"S": 91}}, {"branches": 12, "range_cm-1": [361, 420], "kinetic_energy_percent": {"S": 94}}], "zero_point_energy_meV_per_atom": 47.3, "vibrational_free_energy_meV_per_atom": {"50 K": 47, "100 K": 45, "200 K": 33, "298 K": 12, "600 K": -94, "1000 K": -291}, "vibrational_entropy_J_per_K_mol_atoms": {"50 K": 1.7, "100 K": 6.5, "200 K": 16.7, "298 K": 24.8, "600 K": 40.9, "1000 K": 53.4}, "isochoric_heat_capacity_J_per_K_mol_atoms": {"50 K": 4.0, "100 K": 10.5, "200 K": 18.6, "298 K": 21.7, "600 K": 24.1, "1000 K": 24.6}, "isochoric_specific_heat_at_298_K_J_per_g_K": 0.236, "mean_on_site_force_constant_N_per_m": {"Ta": 302, "S": 206}, "rms_displacement_along_one_axis_at_298_K_Å": {"Ta": 0.056, "S": 0.065}, "rms_displacement_along_one_axis_at_0_K_Å": {"Ta": 0.027, "S": 0.043}, "rms_displacement_by_axis_at_298_K_Å": {"Ta": {"c": 0.055, "perpendicular to c": 0.057}, "S": {"c": 0.065, "perpendicular to c": 0.065}}}, "ground_state": {"method": "r²SCAN", "program": "dft", "energy_above_hull_meV_per_atom": 0, "magnetic_order": "antiferromagnetic"}, "notes_on_the_results": {"notes": ["With so small a gap the electrons are smeared by 0.15 eV, as a metal's are, which can put some of them across it.", "The band gap in r²SCAN is too small for Born charges, so the LO–TO splitting is left out near Γ, and the top of each band of modes may be too low. So may the highest frequency, and any gap between the bands may be too wide or not be real.", "The zone's boundary is listed only where a wave doubles the cell. The softest mode there has 79% of its kinetic energy on Ta and 21% on S, and moves the atoms mostly perpendicular to c.", "The forces are those of its calculated antiferromagnetic order at 0 K.", "The remaining notes are on the crystal's structure and ground state.", "Calculated moments can open a gap as narrow as this crystal's in one that is really a metal, as r²SCAN's do in TaSe₂, though a real gap may also be wider."]}, "run_times": {"this_property": ["r²SCAN single point, 50 runs (spin-polarised): from 27 s (20 atoms, 400 k-points) to 12 min (40 atoms, 200 k-points) on 16 vCPUs, summing to 3.4 h.", "phonopy, phonon spectrum and thermal properties from given force constants (20 atoms): 2 s on 4 vCPUs (Intel Xeon).", "phonopy, phonon density of states from given force constants (20 atoms): 1 s on 4 vCPUs (Intel Xeon).", "phonopy, phonon dispersion from given force constants (20 atoms): 1 s on 4 vCPUs (Intel Xeon).", "Together these used 54 vCPU-hours."]}}